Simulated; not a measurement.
{"formula": "Ra2OBrF", "space_group": "P3m1", "property": "effective masses", "method": {"name": "r²SCAN+rVV10 without spin–orbit coupling or phonons, as the bare bands' conductivity masses, averaged over each edge's carriers at 300 K", "program": "The DFT code and BoltzTraP2 26.3.1"}, "notes": ["A carrier's mass is the harmonic mean over directions.", "The distance to the next band is the least at one k-point, among the states within 0.1 eV of the edge.", "Spin–orbit coupling on its heavy atoms can change the masses markedly.", "Coordinates of k are in the reciprocal axes of the conventional cell.", "The remaining notes are on the crystal's structure and ground state.", "Nearly all the compounds of Ra from which the hull is built are copies of like elements' compounds, so a missing competing phase is likelier than usual.", "The gap in r²SCAN+rVV10 is typically 20 to 30% too narrow, by our tests.", "With spin–orbit coupling a gap in r²SCAN+rVV10 is usually too narrow, so it needn't be nearer the real one than the gap without."], "caution": "Some of these results are doubtful; see the notes after them.", "values": {"electron_mass_mₑ": 0.36, "electron_masses_by_direction_mₑ": {"in the ab plane": 0.35, "along c": 0.38}, "electron_density_of_states_mass_mₑ": 0.35, "effective_density_of_conduction_states_at_300_K_per_cm3": 5.3e+18, "conduction_bottom_at": "Γ", "distance_to_the_next_conduction_band_eV": 1.65, "hole_mass_mₑ": 7.8, "hole_masses_by_direction_mₑ": {"in the ab plane": 6.7, "along c": 11}, "hole_density_of_states_mass_mₑ": 18, "effective_density_of_valence_states_at_300_K_per_cm3": 1.9e+21, "valence_top_at": "near k = (0.27, 0.28, 0.48)", "distance_to_the_next_valence_band_eV": 0.09}, "structure": {"cell": {"a": 4.51, "c": 8.072}, "sites": [["Ra", "1a", 0, 0, 0], ["Ra", "1b", "1/3", "2/3", 0.4088], ["O", "1a", 0, 0, 0.3123], ["Br", "1c", "2/3", "1/3", 0.7156], ["F", "1b", "1/3", "2/3", 0.062]], "relaxed_in": "r²SCAN+rVV10", "starting_structure": "a guess, made by putting other elements into another crystal's structure, with its cell estimated from like compounds, by learned potentials and a fit to DFT's volumes"}, "ground_state": {"method": "r²SCAN+rVV10", "program": "dft", "energy_above_hull_meV_per_atom": 23, "magnetic_order": "none"}, "notes_on_the_results": {"notes": ["HSE06 puts the valence top at H, so the holes' masses may differ from these."], "on_the_method": {"known_error": "We have no test on bands as narrow as its holes', whose masses depend strongly on the functional, and whose real carriers often hop as small polarons, while in our tests the electrons' masses of 12 semiconductors were 8% off HSE06's."}}, "run_times": {"this_property": ["r²SCAN+rVV10 single point with band energies, 5 runs (5 atoms, 75 k-points): from 19 s (bands at 4 k-points) to 73 s (bands at 216 k-points) on 4 vCPUs (Intel Xeon), summing to 3.1 min.", "r²SCAN+rVV10 single point with band energies, 2 runs (5 atoms, 75 k-points, bands at 320 k-points): 12 to 16 s each on 16 vCPUs.", "BoltzTraP2, band interpolation and Boltzmann transport (5 atoms, 4 bands, 273 irreducible k-points): 25 s on 4 vCPUs (AMD EPYC).", "Together these used 22 vCPU-minutes."]}}